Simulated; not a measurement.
{"material": "amorphous La₄₄Al₃₉Si₁₇ oxide", "family": "silicate, aluminate and oxynitride glasses", "design": {"Al": 39, "Mg": 0, "Sr": 0, "La": 44, "Y": 0, "Sc": 0, "Ta": 0, "Ti": 0, "nitrogen": 0}, "nominal_atomic_percent": {"La": 17.02, "Al": 15.09, "Si": 6.58, "O": 61.31}, "method": "One small cell of this glass, which a learned potential quenched from the melt. r²SCAN in the DFT code relaxed the atoms without spin, in a cell whose volume the potential had set, and HSE06 was run on the result. A gap lies between a cell's highest filled and lowest empty levels at Γ, so tail and defect states count. The formation energy is from the elements' crystals and O₂ and N₂ molecules, with no correction. The quench is many orders of magnitude faster than any real melt's, and the glass has no hydrogen or pores, so a deposited film may be denser or lighter. This composition may crystallise or unmix when it is really melted.", "check_against_measurements": "None of these values has been checked against measurements.", "atoms_in_the_cell": {"Al": 12, "La": 14, "O": 49, "Si": 5}, "shows_crystalline_order": false, "formation_energy_ev_per_atom": -3.374, "r2scan_gap_ev": 4.386, "hse06_gap_ev": 5.451, "relaxation": {"converged": true, "steps": 8, "energy_change_ev": -0.099, "largest_force_left_ev_per_angstrom": 0.035}, "structure_from_the_learned_potential": {"cubic_cell_side_angstrom": 10.501, "positions_angstrom": {"Al": [[8.31, 4.225, 0.642], [9.255, 4.065, 3.533], [10.152, 2.246, 5.708], [3.0, 9.644, 5.067], [7.008, 9.562, 7.085], [4.429, 4.609, 5.7], [1.801, 8.308, 2.352], [6.231, 5.904, 9.713], [6.193, 9.779, 9.983], [4.147, 10.296, 7.971], [9.683, 6.472, 2.28], [5.661, 7.739, 4.869]], "La": [[1.597, 1.984, 3.32], [7.958, 1.252, 1.711], [6.495, 1.962, 5.507], [4.601, 10.479, 2.556], [7.628, 5.392, 6.669], [2.221, 2.926, 7.279], [9.689, 9.326, 5.121], [1.527, 5.453, 4.585], [3.432, 7.03, 7.74], [8.764, 1.332, 8.65], [5.468, 4.291, 2.729], [1.438, 5.176, 0.352], [5.51, 2.947, 8.915], [9.189, 7.854, 9.707]], "O": [[5.968, 1.818, 3.009], [0.94, 6.763, 2.332], [3.044, 9.545, 6.836], [7.426, 9.326, 8.793], [2.952, 6.815, 10.064], [3.562, 4.257, 4.14], [2.867, 4.995, 6.675], [6.157, 4.304, 5.009], [7.722, 6.296, 8.909], [3.462, 1.2, 8.883], [8.012, 3.729, 2.331], [9.254, 5.812, 3.83], [0.603, 6.499, 8.805], [0.141, 0.787, 4.885], [3.487, 8.193, 1.778], [10.42, 0.952, 1.981], [1.06, 3.249, 5.279], [5.193, 5.326, 8.434], [3.144, 1.371, 1.185], [5.531, 7.044, 0.334], [4.81, 6.426, 5.674], [9.946, 5.481, 6.585], [0.379, 3.961, 2.765], [8.852, 2.745, 10.449], [9.312, 10.234, 10.484], [8.802, 3.004, 4.881], [3.248, 0.752, 4.347], [1.408, 7.212, 6.287], [6.597, 4.467, 0.21], [6.418, 1.038, 10.2], [2.322, 3.21, 9.853], [7.313, 3.039, 7.568], [9.656, 8.085, 7.275], [5.639, 0.227, 7.122], [4.692, 9.242, 9.248], [1.131, 0.807, 10.059], [0.93, 9.138, 1.088], [9.478, 5.562, 0.747], [8.682, 7.829, 1.801], [3.711, 5.51, 1.583], [8.21, 0.187, 6.409], [1.74, 8.934, 3.988], [10.459, 2.137, 7.416], [6.577, 9.382, 1.248], [4.557, 2.995, 6.664], [7.932, 9.765, 3.413], [6.901, 8.143, 6.07], [6.453, 7.488, 3.275], [4.546, 9.013, 4.482]], "Si": [[2.539, 1.624, 10.209], [3.989, 6.94, 0.821], [0.24, 0.026, 0.704], [7.38, 8.549, 2.464], [0.162, 6.778, 7.245]]}}, "structure_relaxed_by_dft": {"cubic_cell_side_angstrom": 10.501, "positions_angstrom": {"Al": [[8.291, 4.245, 0.606], [9.263, 4.058, 3.496], [10.136, 2.235, 5.671], [3.054, 9.667, 5.067], [7.013, 9.524, 7.105], [4.412, 4.576, 5.686], [1.816, 8.314, 2.371], [6.216, 5.91, 9.711], [6.215, 9.785, 10.004], [4.17, 10.284, 8.001], [9.665, 6.463, 2.285], [5.626, 7.735, 4.864]], "La": [[1.655, 2.052, 3.307], [7.986, 1.281, 1.724], [6.46, 1.937, 5.513], [4.604, 10.481, 2.51], [7.589, 5.476, 6.694], [2.196, 2.865, 7.248], [9.737, 9.328, 5.127], [1.539, 5.489, 4.593], [3.384, 6.999, 7.735], [8.781, 1.323, 8.653], [5.463, 4.277, 2.731], [1.396, 5.141, 0.373], [5.511, 2.946, 8.897], [9.196, 7.861, 9.731]], "O": [[5.955, 1.83, 3.005], [0.908, 6.799, 2.322], [3.093, 9.529, 6.84], [7.447, 9.314, 8.819], [2.923, 6.792, 10.075], [3.547, 4.154, 4.133], [2.844, 4.962, 6.672], [6.148, 4.31, 5.022], [7.729, 6.31, 8.955], [3.481, 1.205, 8.877], [7.999, 3.764, 2.3], [9.265, 5.794, 3.839], [0.589, 6.478, 8.809], [0.209, 0.772, 4.894], [3.5, 8.143, 1.814], [10.445, 1.035, 1.976], [1.02, 3.283, 5.257], [5.244, 5.375, 8.361], [3.164, 1.45, 1.167], [5.49, 6.99, 0.361], [4.669, 6.428, 5.56], [9.912, 5.457, 6.601], [0.39, 4.008, 2.704], [8.868, 2.772, 10.432], [9.351, 10.248, 0.011], [8.797, 2.923, 4.777], [3.273, 0.767, 4.327], [1.36, 7.207, 6.303], [6.57, 4.452, 0.175], [6.459, 1.038, 10.219], [2.33, 3.226, 9.806], [7.31, 3.02, 7.565], [9.599, 8.037, 7.303], [5.665, 0.227, 7.172], [4.698, 9.251, 9.294], [1.138, 0.856, 10.049], [1.023, 9.238, 1.135], [9.461, 5.586, 0.735], [8.678, 7.828, 1.81], [3.647, 5.466, 1.593], [8.225, 0.134, 6.411], [1.791, 8.904, 4.023], [10.438, 2.116, 7.374], [6.593, 9.385, 1.269], [4.554, 2.983, 6.668], [7.96, 9.771, 3.42], [6.81, 8.064, 6.149], [6.484, 7.498, 3.309], [4.619, 9.096, 4.478]], "Si": [[2.555, 1.65, 10.186], [3.949, 6.895, 0.838], [0.27, 0.083, 0.723], [7.395, 8.56, 2.487], [0.125, 6.751, 7.259]]}}, "run_times": ["a learned potential's quench at 7 K/ps in LAMMPS, 4 melts to a run, 4 runs (398 to 401 atoms): 2,638 to 2,687 s each on 4 vCPUs (AMD EPYC).", "a learned potential's quench of 6 small cells in LAMMPS (80 atoms): 170 s on 4 vCPUs (AMD EPYC).", "r²SCAN relaxation, 6 runs (80 to 83 atoms): 22 to 33 s each on 16 vCPUs (AMD EPYC).", "r²SCAN single point, 6 runs (80 to 83 atoms): 6 to 11 s each on 16 vCPUs (AMD EPYC, Intel Xeon).", "HSE06 single point, 6 runs (80 to 83 atoms): 14 to 32 s each on 16 vCPUs (AMD EPYC, Intel Xeon)."]}